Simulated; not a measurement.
{"title": "Diffusion of P through Pd₂Si, as an interstitial", "series": ["Light impurities in Pd₂Si, between the sites", "P in silicides, between the sites"], "method": "Plane-wave PAW DFT in VASP 6.6.1, in a neutral periodic cell of the ideal crystal, of fixed size, with no spin–orbit coupling. The supercells have no spin, though PBEsol tested the guest's main structures for a moment. The learned potentials PET-OMat-S 1.0 and PET-MAD-S 1.6 proposed structures and shaped the optimiser's steps, and give none of the values. r²SCAN relaxed them with quicker settings: a coarse 2×2×2 k-mesh, a smearing of 0.2 eV, a cutoff of 400 eV, and softer PAW datasets, some with fewer semicore shells. Those also gave the guest's force constants, by central differences with the host held still. Its final energies are single points at 500 eV, with the recommended or harder datasets, on a 5×5×4 mesh in the coarse mesh's density (Harris's energy), extrapolated from a smearing of 0.1 eV to none. For those each structure was given any symmetry that it had within 0.1 Å, and stretched to those datasets' lattice, which was relaxed at 800 eV. r²SCAN+rVV10, PBEsol and RPBE gave single points at those structures on the coarse mesh, stretched to each one's own lattice (for r²SCAN+rVV10 only to first order, by the pressure), and take r²SCAN's correction for the mesh and its force constants. Each relaxed its own gases and elements.", "search": "Between them the potentials found 24 forms and tried 147 paths. r²SCAN's runs on those that could matter numbered 123 for single points, 8 for relaxations and 12 for searches for saddles. Each new saddle that converged was followed down to its ends. Twenty random cases were searched again, harder and from another seed but with the same potentials. They gave no path that was over 0.02 eV (1%) lower. The guest may push out a host atom that stays near, but the crystal has no other defect. In a real film, grain boundaries are often much faster than the lattice.", "definitions": "A migration barrier is the highest saddle of the lowest path found on which the guest can travel without end in those directions, over its lowest form. Directions are on the conventional cell's three axes. The diffusivity is a lone interstitial's, from harmonic transition-state theory for each hop found, summed over the crystal's network of them. It counts only the guest's own vibrations, and leaves out the host's, tunnelling, recrossing, expansion, melting and changes of phase. The theory fails where a barrier is under a few kT, and an error of 0.1 eV is 0.75 decades at 400 °C. The activation energy and D₀ are those of the tangent to ln D against 1/kT. The permeability is the interstitials' steady flux times a film's thickness, with 1 bar of each named gas on one side and no guest on the other. It assumes a dilute solution, surfaces in equilibrium with the gases, and that no compound of the guest forms, so under a reactive gas it's only a coefficient, to be scaled down to the guest's real activity. A relaxation volume is the defect's swelling of the crystal at a fixed shape: the rise in the cell's pressure times its volume, over the bulk modulus for an even scaling of the perfect crystal. A free crystal's can differ much where the crystal is anisotropic or its atoms shift under pressure, and a small one even in sign. The strain energy is roughly what the even swelling would release, and hasn't been taken off.", "known_errors": "We found no sound measurement for this sort of guest and host, so these values are unchecked. In tests, a still finer mesh moved barriers by up to 0.04 eV (3%) in eight cases, harder datasets at 600 eV by up to 0.01 eV (1%) in six, and a self-consistent density by as much in five. The fine mesh's own correction can be 0.2 eV (about 10%), so the path that the coarse one chose may not be quite the lowest. The cell's size wasn't tested. Relaxation volumes come from the coarse mesh, and were up to 12% off for five interstitials, and probably about 20% for copper's vacancy, though one doubtful test gave 50%. A hop that seemed to lie well under the highest had only one single point, which can miss its top.", "doubts": ["Some of these results are doubtful; see the notes after them."], "host": {"name": "Pd₂Si", "structure": "Fe₂P type", "space_group": "P-62m (189)", "r²SCAN lattice constants, Å": [6.475, 6.475, 3.509], "r²SCAN bulk modulus, under a uniform stretch with no relaxation, GPa": 197, "supercell": "108 sites, about 11 Å or more from their images", "formation energy, eV per atom": {"r²SCAN": -0.69, "r²SCAN+rVV10": -0.7, "PBEsol": -0.76, "RPBE": -0.66}, "r²SCAN mean Bader charges, e": {"Pd": -0.39, "Si": 0.77}}, "traps": "In r²SCAN, the Pd vacancy binds this guest by 0.18 eV. That vacancy isn't a plain one: with the guest a host atom leaves its site. In r²SCAN, the Si vacancy binds this guest by 2.39 eV. Such traps lower the effective diffusivity, but not the steady permeation by interstitials.", "values": {"migration barrier along [0 0 1], eV": {"static": {"r²SCAN": 2.53, "r²SCAN+rVV10": 2.68, "PBEsol": 2.81, "RPBE": 2.3}, "with zero-point energies": {"r²SCAN": 2.54, "r²SCAN+rVV10": 2.68, "PBEsol": 2.81, "RPBE": 2.31}}, "agreement": "r²SCAN, r²SCAN+rVV10, PBEsol and RPBE put the lowest static barrier from 2.30 to 2.81 eV, a spread of 20% of r²SCAN's value.", "directions": "No way in all three dimensions was established.", "diffusivity in the fastest direction": {"direction, in r²SCAN at 400 °C": "along [0 0 1]", "log₁₀ D, with D in m²/s": {"100 °C": {"r²SCAN": -40.7, "r²SCAN+rVV10": -42.7, "PBEsol": -44.5, "RPBE": -37.6}, "400 °C": {"r²SCAN": -25.4, "r²SCAN+rVV10": -26.5, "PBEsol": -27.5, "RPBE": -23.7}, "800 °C": {"r²SCAN": -18.3, "r²SCAN+rVV10": -18.9, "PBEsol": -19.6, "RPBE": -17.2}}, "activation energy at 400 °C, eV": {"r²SCAN": 2.56, "r²SCAN+rVV10": 2.7, "PBEsol": 2.83, "RPBE": 2.33}, "log₁₀ D₀ at 400 °C, with D₀ in m²/s": {"r²SCAN": -6.3, "r²SCAN+rVV10": -6.2, "PBEsol": -6.3, "RPBE": -6.2}}, "log₁₀ of the permeability in the fastest direction, in atoms m⁻¹ s⁻¹": {"under P₂": {"100 °C": {"r²SCAN": -11.3, "r²SCAN+rVV10": -11.0, "PBEsol": -11.7, "RPBE": -11.6}, "400 °C": {"r²SCAN": 1.9, "r²SCAN+rVV10": 2.1, "PBEsol": 1.7, "RPBE": 1.7}, "800 °C": {"r²SCAN": 8.1, "r²SCAN+rVV10": 8.2, "PBEsol": 8.0, "RPBE": 8.0}}, "under PH₃ and H₂": {"100 °C": {"r²SCAN": -17.6, "r²SCAN+rVV10": -17.4, "PBEsol": -19.4, "RPBE": -15.8}, "400 °C": {"r²SCAN": 0.8, "r²SCAN+rVV10": 1.0, "PBEsol": -0.1, "RPBE": 1.8}, "800 °C": {"r²SCAN": 9.6, "r²SCAN+rVV10": 9.7, "PBEsol": 8.9, "RPBE": 10.2}}}}, "the lowest form, in r²SCAN": {"form": "The guest lies 1.52 Å from the nearest site, which is one of Si. Site with no atom of its own within 0.7 Å: Si (1.5 Å from the guest). An atom of Si (2.8 Å from the guest) lies off the sites, or shares one.", "guest's nearest atoms' distances, Å": {"Pd": [2.31, 2.31, 2.31, 2.69, 2.69, 2.69], "Si": [2.54, 2.84]}, "guest's Bader charge, e": -0.14, "guest's Bader volume, Å³": 13.8, "quanta of the guest's vibrations, meV": [14, 39, 39], "relaxation volume, Å³": 16.0, "strain energy of the fixed cell, eV": 0.1, "atoms around the guest (x y z from it, Å)": "Pd -0.70 -2.19 -0.25; Pd -1.55 1.70 -0.25; Pd 2.25 0.49 -0.25; Si 0.00 0.00 -2.54; Pd -2.18 -0.40 1.53; Pd 1.44 -1.69 1.53; Pd 0.74 2.09 1.53; Si 0.00 0.00 2.84; Pd -2.32 -0.41 -1.99; Pd 1.51 -1.80 -1.99; Pd 0.81 2.21 -1.99"}, "the highest saddle for travel along [0 0 1], in r²SCAN": {"on a hop in which": "an atom of Si moves 2.46 Å, the guest moves 2.02 Å and an atom of Pd moves 1.22 Å", "form": "The guest lies 1.19 Å from the nearest site, which is one of Pd. Sites with no atom of their own within 0.7 Å: Pd (1.2 Å from the guest), Si (2.0 Å from the guest), Si (3.6 Å from the guest). An atom of Si (2.2 Å from the guest) lies off the sites, or shares one. An atom of Pd (2.2 Å from the guest) lies off the sites, or shares one. An atom of Si (4.2 Å from the guest) lies off the sites, or shares one.", "guest's nearest atoms' distances, Å": {"Si": [2.18, 2.49], "Pd": [2.24, 2.36, 2.39, 2.4, 2.43]}, "guest's Bader charge, e": -0.54, "guest's Bader volume, Å³": 14.5, "quanta of the guest's vibrations, meV": [32, 42, 51], "relaxation volume, Å³": 26.2, "strain energy of the fixed cell, eV": 0.28, "atoms around the guest (x y z from it, Å)": "Si 1.48 -1.55 0.38; Pd -1.78 0.40 1.30; Pd -1.28 -1.89 -0.59; Pd 0.02 0.14 -2.38; Pd 2.15 0.89 -0.58; Pd -0.46 2.31 -0.59; Si -2.13 0.39 -1.23; Si 1.30 2.41 1.22"}, "path": {"about": "These hops can be repeated without end, with any steps between forms that differ by under 0.35 Å, which are taken to have no barrier and aren't listed. Energies here are r²SCAN's with the quicker settings, which can be 0.1 eV or more off, over form A, which is the lowest. A form with no energy wasn't fully relaxed in DFT, and its shape may be a learned potential's.", "forms": {"A": {"energy, eV": 0.0, "form": "The guest lies 1.52 Å from the nearest site, which is one of Si. Site with no atom of its own within 0.7 Å: Si (1.5 Å from the guest). An atom of Si (2.8 Å from the guest) lies off the sites, or shares one.", "guest's nearest atoms' distances, Å": {"Pd": [2.31, 2.31, 2.31, 2.69, 2.69, 2.69], "Si": [2.54, 2.84]}}, "B": {"energy, eV": 0.0, "form": "The guest is on a site of Si, 0.55 Å from its centre. Site with no atom of its own within 0.7 Å: Si (4.1 Å from the guest). An atom of Si (2.5 Å from the guest) lies off the sites, or shares one. An atom of Si (5.3 Å from the guest) lies off the sites, or shares one.", "guest's nearest atoms' distances, Å": {"Pd": [2.38, 2.38, 2.38, 2.44, 2.44, 2.44], "Si": [2.54]}}, "C": {"energy, eV": 0.01, "form": "The guest lies 1.75 Å from the nearest site, which is one of Si. Sites with no atom of their own within 0.7 Å: Si (1.8 Å from the guest), Si (1.8 Å from the guest). An atom of Si (2.7 Å from the guest) lies off the sites, or shares one. An atom of Si (2.7 Å from the guest) lies off the sites, or shares one.", "guest's nearest atoms' distances, Å": {"Pd": [2.31, 2.31, 2.31, 2.89, 2.89, 2.89, 2.89, 2.89, 2.89], "Si": [2.67, 2.67]}}, "D": {"energy, eV": null, "form": "The guest lies 1.34 Å from the nearest site, which is one of Pd. Sites with no atom of their own within 0.7 Å: Pd (1.3 Å from the guest), Si (1.6 Å from the guest). An atom of Si (2.2 Å from the guest) lies off the sites, or shares one. An atom of Pd (2.3 Å from the guest) lies off the sites, or shares one.", "guest's nearest atoms' distances, Å": {"Si": [2.19, 2.65], "Pd": [2.28, 2.31, 2.34, 2.35, 2.62]}}}, "hops": [{"from": "B", "to": "A", "top, eV": null, "note": "No saddle was shown to join these forms. The path is a learned potential's or a straight one, which DFT checked only by single points."}, {"from": "C", "to": "D", "in which": "an atom of Si moves 2.46 Å, the guest moves 2.02 Å and an atom of Pd moves 1.22 Å", "top, eV": 2.46}, {"from": "D", "to": "B", "in which": "the guest moves 1.87 Å and an atom of Pd moves 1.19 Å", "top, eV": 2.36}]}, "notes_on_the_results": {"doubts": ["The fixed cell holds 0.28 eV of strain with the highest saddle, and in a larger one its energy would probably be lower by half of that or more.", "At a limiting saddle it's mostly the host's atoms that move, so its prefactor assumes a quantum of 20 meV for them."]}, "run_times": ["a perfect crystal, relaxed in r²SCAN in VASP, 4 runs (1 to 9 atoms): 72 to 520 s each on 32 vCPUs (AMD EPYC, Intel Xeon).", "a perfect crystal, relaxed in PBEsol in VASP, 3 runs (1 to 9 atoms): 35 to 534 s each on 32 vCPUs (AMD EPYC, Intel Xeon).", "a perfect crystal, relaxed in RPBE in VASP, 3 runs (1 to 9 atoms): 33 to 388 s each on 32 vCPUs (AMD EPYC, Intel Xeon).", "a perfect crystal, relaxed in r²SCAN+rVV10 in VASP, 3 runs (1 to 9 atoms): 38 to 1,070 s each on 32 vCPUs (AMD EPYC, Intel Xeon).", "a reference gas, relaxed in r²SCAN in VASP, with its vibrations, 3 runs (2 to 4 atoms): 186 to 377 s each on 16 vCPUs (AMD EPYC).", "a reference gas, relaxed in PBEsol in VASP, with its vibrations, 3 runs (2 to 4 atoms): 65 to 195 s each on 16 vCPUs (AMD EPYC, Intel Xeon).", "a reference gas, relaxed in RPBE in VASP, with its vibrations, 3 runs (2 to 4 atoms): 90 to 153 s each on 16 vCPUs (AMD EPYC).", "a reference gas, relaxed in r²SCAN+rVV10 in VASP, with its vibrations, 3 runs (2 to 4 atoms): 446 to 859 s each on 16 vCPUs (AMD EPYC).", "single points in r²SCAN and r²SCAN+rVV10 in VASP, with Bader charges by critic2, and r²SCAN's levels on the fine mesh, 10 runs (108 to 109 atoms): 2,068 to 9,584 s each on 32 vCPUs (AMD EPYC, Intel Xeon).", "a PBEsol single point in VASP, on the coarse mesh, 10 runs (108 to 109 atoms): 371 to 910 s each on 16 vCPUs (AMD EPYC, Intel Xeon).", "a RPBE single point in VASP, on the coarse mesh, 10 runs (108 to 109 atoms): 557 to 1,063 s each on 16 vCPUs (AMD EPYC).", "a search for forms and paths with the learned potential PET-OMat-S 1.0, which only proposes structures (109 atoms): 2,455 s on 8 vCPUs (AMD EPYC).", "a search for forms and paths with the learned potential PET-MAD-S 1.6, which only proposes structures (109 atoms): 3,589 s on 8 vCPUs (AMD EPYC).", "the choice of the next runs, with any further paths from the learned potential PET-OMat-S 1.0, 17 runs: 2 to 472 s each on 4 vCPUs (AMD EPYC, Intel Xeon).", "a r²SCAN single point in VASP, to screen a proposed structure, 123 runs (109 atoms): 340 to 1,326 s each on 16 vCPUs (AMD EPYC, Intel Xeon).", "a r²SCAN relaxation in VASP, with the guest's force constants, 8 runs (109 atoms): 1,442 to 3,810 s each on 32 vCPUs (AMD EPYC, Intel Xeon).", "a r²SCAN search for a saddle in VASP, with the guest's force constants and a descent to its ends, 11 runs (109 atoms): 1,618 to 24,749 s each on 32 vCPUs (AMD EPYC, Intel Xeon).", "a r²SCAN search for a saddle in VASP, from an elastic band, with the guest's force constants and a descent to its ends (109 atoms): 21,186 s on 32 vCPUs (AMD EPYC).", "PBEsol single points in VASP, with and without spin, 2 runs (109 atoms): 1,397 to 1,673 s each on 16 vCPUs (AMD EPYC)."]}